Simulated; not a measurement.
{"property": "nucleation of a metal on a surface: a small cluster, flat against heaped", "metal": "Au", "atoms": 3, "substrate": "bare TiC(100)", "series": ["Au clusters on bare TiC(100), by the number of atoms", "Clusters of 3 atoms on bare TiC(100), by the metal", "Clusters of 3 Au atoms, by the substrate"], "slab": "The slab was cut from the bulk crystal, with 4 atomic layers. The lowest 2 are held at the bulk's places. Its cell has 104 atoms. ", "method": "Plane-wave PAW DFT, with a dipole correction, a 3×3 k-mesh and 0.15 eV of Gaussian smearing, from which the energies are extrapolated to none. r²SCAN+rVV10 (cutoff 450 eV) chose the structures. RPBE (420 eV) and PBEsol (420 eV) relaxed those again wherever they give a value, with no wider search. All are on r²SCAN+rVV10's lattice. In the DFT code each final energy had a search for lower electronic states with collinear spins, which doesn't try every magnetic order. There is no spin–orbit, zero-point or thermal term, and no vibrations were calculated. The free atom is in each method's lowest state, which needn't be the real atom's.", "search": "The learned potentials PET-MAD-S v1.6.0 and PET-OMat-S v1.0.0 (with D3) and a third one relaxed 370 random, grown and altered starts, and any that split or came within 4.3 Å of its periodic image was dropped. r²SCAN+rVV10 at 450 eV on a 2×2 k-mesh shifted off Γ began to relax 14 of their low structures, and went on with 4, of which 2 had the full settings. A potential also chose some of the relaxations' steps, but every structure here ends on DFT's own forces (at most 0.06 eV/Å, or 0.08 in the other relaxed methods).", "definitions": "A cluster is heaped if an atom sits on top of others, or stands over 1.2 Å above one and clearly further from the slab, so an upright one counts. Any other is called flat, and can be tilted, puckered or even three-dimensional. Either may be a saddle. One under which a bond of the slab has parted counts apart, as reacted. Reactions, alloying and defects weren't searched for. But for their difference, the energies are of the lower of flat and heaped, and a positive binding is a gain.", "known_errors": "This method missed our own marks against measurements. In r²SCAN+rVV10, dimers' binding on metals had a median error of 47% (0.09 eV; always guessing the measured median gives 34%), too strong in 6 of 14, with the right sign in 10 of 11 changes over 0.1 eV. Lone atoms' binding, nearly all on metals, had a median error of 26% (0.53 eV; always guessing the measured median gives 15%), too strong in 21 of 26, with the right sign in 48 of 62 changes over 0.1 eV. Whether the flat cluster of six is the lower gave the observed wetting in 50 of 59 pairs, and wrongly said 'wets' in 9 and 'does not wet' in 0, while guessing that metals alone are wetted gets 50. No nitride, silica or passivated face was among these. A search of twice the effort from another seed, on 25 random pairs of this sort, ended over 0.1 eV lower for 8 of 129 structures and as much higher for 1 (by at most 1.2 eV, or 11% of that one's binding against free atoms). It found 6 forms that the first hadn't, and missed 3. With a denser mesh (and a metal one layer thicker) or a wider sheet, the binding per atom of 12 clusters of four against free atoms moved by at most 0.09 eV (2%). Heaped less flat moved by at most 0.11 eV (10% of its mean size), but for one case whose new search missed the lowest heap, by 2.0 eV.", "energies_eV": {"heaped less flat, for the whole cluster (positive if flat is lower)": {"r²SCAN+rVV10": -0.5, "RPBE": -0.87, "PBEsol": -0.4}, "binding per atom, against lone adatoms": {"r²SCAN+rVV10": 0.64, "RPBE": 0.62, "PBEsol": 0.65}, "binding of the last atom, against a lone adatom": {"r²SCAN+rVV10": 1.3, "RPBE": 0.96, "PBEsol": 1.25}, "energy per atom over the bulk metal": {"r²SCAN+rVV10": 0.74, "RPBE": 0.31, "PBEsol": 0.64}, "binding per atom, against free atoms": {"r²SCAN+rVV10": 3.08, "RPBE": 2.15, "PBEsol": 3.09}}, "agreement_on_the_sign": {"heaped less flat, for the whole cluster (positive if flat is lower)": "all 3 methods agree", "binding per atom, against lone adatoms": "all 3 methods agree"}, "structures_in_r²SCAN+rVV10": {"surface_cell_ang": [[11.02, 0.0], [0.0, 11.02]], "flat": {"shape": "planar", "raised_atoms": 0, "distances_between_neighbours_ang": [2.74, 2.74, 2.81], "each_atom's_nearest_in_the_slab_ang": ["C 2.22", "C 2.22", "C 2.07"], "heights_over_the_clean_slab's_highest_atom_but_H_ang": [2.1, 2.1, 2.02], "largest_move_of_a_slab_atom_but_H_ang": 0.08, "bader_charge_e": -0.46, "atoms'_Hirshfeld_moments_muB": [0.0, 0.0, 0.0], "moment_of_the_cell_muB": 0.0, "work_function_eV": 4.47, "binding_within_the_cluster_lifted_off_and_frozen_eV": 3.79, "binding_of_that_frozen_cluster_to_the_slab_eV": 4.97, "distance_to_its_periodic_image_ang": 8.3, "atoms_from_its_middle_ang": ["Au -1.22 -1.05 0.03", "Au 1.53 -0.49 0.03", "Au -0.31 1.54 -0.06"], "nearest_slab_atoms_ang": ["C -0.33 1.63 -2.12", "C 2.27 -0.13 -2.04", "C -2.05 -0.99 -2.03", "Ti 0.11 -0.58 -2.20", "Ti -1.60 -3.12 -2.18", "Ti 2.67 -2.27 -2.18", "Ti -2.49 1.18 -2.18", "Ti 1.84 2.04 -2.18", "Ti -0.75 3.72 -2.18", "C 0.54 -2.70 -2.12"]}, "heaped": {"shape": "planar", "raised_atoms": 1, "distances_between_neighbours_ang": [2.61, 2.61, 2.77], "each_atom's_nearest_in_the_slab_ang": ["C 4.55", "C 2.06", "C 2.06"], "heights_over_the_clean_slab's_highest_atom_but_H_ang": [4.25, 2.03, 2.03], "largest_move_of_a_slab_atom_but_H_ang": 0.06, "bader_charge_e": -0.34, "atoms'_Hirshfeld_moments_muB": [0.0, 0.0, 0.0], "moment_of_the_cell_muB": 0.0, "work_function_eV": 4.3, "binding_within_the_cluster_lifted_off_and_frozen_eV": 3.97, "binding_of_that_frozen_cluster_to_the_slab_eV": 5.28, "distance_to_its_periodic_image_ang": 8.8, "atoms_from_its_middle_ang": ["Au 0.00 0.00 1.48", "Au 0.77 1.15 -0.74", "Au -0.76 -1.15 -0.74"], "nearest_slab_atoms_ang": ["C 0.87 1.30 -2.79", "C -0.87 -1.31 -2.79", "Ti 1.32 -0.88 -2.88", "Ti -1.32 0.88 -2.88", "Ti 0.43 3.42 -2.87", "Ti -0.43 -3.43 -2.87", "Ti 3.00 1.71 -2.87", "Ti -3.00 -1.71 -2.87"]}}, "lone_adatom": {"binding_against_the_free_atom_eV": {"r²SCAN+rVV10": 2.44, "RPBE": 1.53, "PBEsol": 2.44}, "in_r²SCAN+rVV10": {"each_atom's_nearest_in_the_slab_ang": ["C 2.02"], "heights_over_the_clean_slab's_highest_atom_but_H_ang": [2.02], "largest_move_of_a_slab_atom_but_H_ang": 0.05, "bader_charge_e": -0.14, "atoms'_Hirshfeld_moments_muB": [0.0], "moment_of_the_cell_muB": 0.0, "work_function_eV": 4.15}}, "free_atom's_unpaired_electrons": {"r²SCAN+rVV10": 1.0, "RPBE": 1.0, "PBEsol": 1.0}, "bulk_metal_cohesive_energy_eV": {"r²SCAN+rVV10": 3.82, "RPBE": 2.46, "PBEsol": 3.73}, "clean_slab_in_r²SCAN+rVV10": {"work_function_eV": 4.5}, "other_runs": "Those of the lone adatom, the clean slab and the other references are in this pair's record of two atoms, and each smaller cluster's in its own.", "run_times": ["relaxations with a learned potential, and not DFT, 4 runs (107 atoms): 1 to 9 s each on one shared H100.", "search for a cluster's structures on the learned potential PET-MAD-S v1.6.0 (107 atoms): 304 s on 8 vCPUs (Intel Xeon).", "search for a cluster's structures on the learned potential PET-OMat-S v1.0.0 (107 atoms): 195 s on 8 vCPUs (Intel Xeon).", "r²SCAN+rVV10 points of a first look at a cluster, in the DFT code, 7 runs (107 atoms): 86 to 176 s each on 8 vCPUs (AMD EPYC, AMD EPYC 9755).", "r²SCAN+rVV10 points of a first look at a cluster (first steps chosen on PET-MAD-S v1.6.0, corrected to them), in the DFT code, 3 runs (107 atoms): 104 to 360 s each on 8 vCPUs (AMD EPYC 9755, Intel Xeon).", "r²SCAN+rVV10 points of a first look at a cluster (first steps chosen on PET-OMat-S v1.0.0, corrected to them), in the DFT code, 4 runs (107 atoms): 90 to 169 s each on 8 vCPUs (AMD EPYC, AMD EPYC 9755).", "r²SCAN+rVV10 points that relax a cluster, with the search for lower states (first steps chosen on PET-OMat-S v1.0.0, corrected to them), in the DFT code (107 atoms): 527 s on 32 vCPUs (AMD EPYC).", "r²SCAN+rVV10 points that relax a cluster, with the search for lower states (first steps chosen on PET-MAD-S v1.6.0, corrected to them), in the DFT code (107 atoms): 506 s on 32 vCPUs (Intel Xeon).", "RPBE points that relax a cluster, with the search for lower states (first steps chosen on PET-OMat-S v1.0.0, corrected to them), in the DFT code (107 atoms): 201 s on 32 vCPUs (AMD EPYC).", "PBEsol points that relax a cluster, with the search for lower states (first steps chosen on PET-OMat-S v1.0.0, corrected to them), in the DFT code (107 atoms): 202 s on 32 vCPUs (Intel Xeon).", "r²SCAN+rVV10 single points of a cluster lifted off its slab, with the search for lower states, in the DFT code, 2 runs (3 atoms): 53 to 55 s each on 8 vCPUs (AMD EPYC 9755).", "RPBE points that relax a cluster, with the search for lower states (first steps chosen on PET-MAD-S v1.6.0, corrected to them), in the DFT code (107 atoms): 280 s on 32 vCPUs (AMD EPYC 9755).", "PBEsol points that relax a cluster, with the search for lower states (first steps chosen on PET-MAD-S v1.6.0, corrected to them), in the DFT code (107 atoms): 206 s on 32 vCPUs (AMD EPYC)."]}